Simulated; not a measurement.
{"formula": "Ag2Mg3(AsO4)3", "space_group": "C2/c", "property": "orbital make-up of the electronic states", "method": {"name": "r²SCAN, with Löwdin's projections of the states", "program": "our DFT code", "known_error": "In our tests on 61 crystals, our DFT code and VASP agreed within 0.05 eV on a centre and 1 point on a share nine times in ten, but another choice of orbitals often changes a share by 10 to 60% of itself, and typically moves a centre by 0.1 eV, or by 0.3 for an early metal's d and 0.7 for a metal's p."}, "notes": ["Our DFT code projects the states on free atoms' orbitals, made orthogonal by Löwdin's method, and our own script averages over energy, so counts and shares are approximate.", "A shell's centre is the mean energy of the middle 80% of its filled states, over all its element's atoms, and its marks are the means around their 10% and 90% points. Its count includes its share of the bonds, so a formally empty shell has one too.", "What a shell has below the lowest energy that is counted, as in the 2s bands of N, O and F, is left out, so its count can be short.", "Energies are from the valence-band top, and states are counted down to −12 eV, or −17 for As 4s. A shell may have gaps between its marks, so its centre is a mean and needn't be a level. Weight in a distant band can pull a mark far out, and the centre too.", "The shares of the highest filled and the lowest empty state are means over any states that are degenerate with them. Those within 0.3 eV can differ, since a flatter band nearby can outweigh that state.", "The rest of the states lies in shells that aren't named, such as most elements' outer s, or in no orbital, as between the atoms. Most metals' empty p shells aren't projected on, so their neighbours' counts and shares take in part of that weight.", "The remaining notes are on the crystal's structure and ground state.", "r²SCAN can choose the wrong magnetic order, or give one to a crystal that really has none."], "caution": "The crystal's structure or ground state is in some doubt; see the notes after the results.", "values": {"filled_shells": {"Ag 4d": {"electrons_per_atom": 9.6, "centre_eV": -2.67, "lower_mark_eV": -4.9, "upper_mark_eV": -1.0}, "As 4s": {"electrons_per_atom": 0.5, "centre_eV": -9.3, "lower_mark_eV": -9.6, "upper_mark_eV": -8.1}, "As 4p": {"electrons_per_atom": 1.2, "centre_eV": -5.61, "lower_mark_eV": -6.6, "upper_mark_eV": -3.4}, "O 2p": {"electrons_per_atom": 5.1, "centre_eV": -3.36, "lower_mark_eV": -6.7, "upper_mark_eV": -1.4}}, "shares_within_0.3_eV_of_the_valence_band_top_percent": {"O 2p": 49, "Ag 4d": 44, "As 4p": 1, "the rest": 6}, "shares_within_0.3_eV_of_the_conduction_band_bottom_percent": {"O 2p": 49, "Ag 4d": 44, "As 4p": 2, "the rest": 5}, "shares_of_the_highest_filled_state_percent": {"Ag 4d": 54, "O 2p": 38, "As 4p": 1, "the rest": 7}, "shares_of_the_lowest_empty_state_percent": {"O 2p": 48, "Ag 4d": 44, "As 4p": 2, "the rest": 5}}, "structure": {"cell": {"a": 12.275, "b": 13.155, "c": 6.673, "beta": 112.75}, "sites": [["Ag", "4a", 0, 0, 0], ["Ag", "4e", 0, 0.4959, 0.25], ["Mg", "4e", 0, 0.7496, 0.25], ["Mg", "8f", 0.2177, 0.1585, 0.6254], ["As", "4e", 0, 0.2778, 0.25], ["As", "8f", 0.2381, 0.1182, 0.1284], ["O", "8f", 0.0389, 0.2089, 0.4795], ["O", "8f", 0.1048, 0.3659, 0.2578], ["O", "8f", 0.1145, 0.3784, 0.8135], ["O", "8f", 0.162, 0.1685, 0.8811], ["O", "8f", 0.1914, 0.0029, 0.628], ["O", "8f", 0.217, 0.1878, 0.3216]], "relaxed_in": "r²SCAN", "starting_structure": "a guess, made by putting other elements into another crystal's structure, and relaxing or resizing it with learned potentials"}, "ground_state": {"method": "r²SCAN", "program": "our DFT code", "energy_above_hull_meV_per_atom": 0, "magnetic_order": "antiferromagnetic", "kind_of_order_is_decided_in_this_method": false}, "notes_on_the_results": {"notes": ["The remaining notes are on the crystal's structure and ground state.", "The magnetic order is undecided, since the lowest states are too close to rank with confidence.", "Without a U, the gap in r²SCAN of a compound with moments on an open d shell can be several times too narrow."]}, "run_times": {"this_property": ["Our DFT code, r²SCAN single point with density of states (40 atoms, 80 k-points, 441-point k-mesh for the density of states, spin-polarised): 9.9 min on 16 vCPUs (AMD EPYC)."]}}